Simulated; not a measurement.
{"material": "Pm-3m LaPd₃(100) on P2₁2₁2₁ Rb₂S₅(001)", "family": "metals on semiconductors and insulators", "design": {"substrate": "Rb2S5", "film": "LaPd3", "fit": 1}, "method": "One abrupt interface between two stoichiometric slabs in vacuum, at 0 K, with the film strained to the substrate. Indices are on the axes of each space group's standard setting. Each crystal was relaxed beforehand in r²SCAN+rVV10 in VASP. The learned potential PET-MAD ranked its faces and endings, and with D3 chose the arrangement, and but for magnetic metals and some other magnets set the film's thinning and inner displacements and each slab's far face, which DFT holds as they are. r²SCAN+rVV10 in our DFT code (PAW, 480 eV, dipole correction) relaxed up to 6 Å on each side of the interface, and the same atoms of each slab alone, for up to three pairs of endings. The values are those of the pair with the highest work of separation less the cost of its two cuts, which is the potential's less what the bare slabs gain in DFT. Band edges are those of the unstrained bulk crystals in HSE06, plus any spin–orbit shift from r²SCAN in VASP, lined up by the atoms' potentials in each slab's middle, and followed to the interface along any field there.", "check_against_measurements": {"summary": "The barriers were compared with published measurements on 249 pairs, whatever face was measured and with a pair's two barriers related by its measured gap, and were 0.45 eV off for electrons and 0.53 for holes (root mean square), with the largest misses on wide gaps. Their differences between two substrates under one metal beat predicting none, though for electrons only narrowly without the gaps of over 5 eV, but those between two metals on one substrate didn't: they were 0.44 eV off against 0.38, though 70% of those measured at 0.2 eV or more had the right sign. The works were compared with those of 62 pairs, mostly from liquid drops on ceramics or glass and then raised by 28% (the median by which the solid metals' calculated surface energies exceed their liquids' measured surface tensions), and were 0.76 J/m² too high on average, most of all on nitrides, SiC and diamond, and their differences were worse than predicting none (1.04 against 0.54 J/m²). The dipole is unchecked. Where two metals' barriers were calculated to differ by 0.65 eV or more, the measured difference was typically a third of that, so a ranking of metals is the calculation's, and may not hold in real contacts. The 25 electron barriers that were calculated at 0.6 eV or less, with 1.5 eV or more for holes, were 0.5 eV too low on average. About a fifth of the library was added after this comparison: most of its magnets, ordered alloys and semimetals, every crystal of over 24 atoms, and those with Pr, Nd or a noble gas. Eleven electron barriers with those metals, seven of them Cr's, were then 0.77 eV off, or 0.43 without Cr on BN, which was 2.2 eV too low. Three more were stopped unfinished.", "properties": {"electron barrier": {"bar": "missed, with an error in a change of substrate of 0.63 eV, against a bar of 0.40 and 1.31 for predicting no change", "least_change_taken_as_resolved": "0.65 eV"}, "hole barrier": {"bar": "missed, with an error in a change of substrate of 0.80 eV, against a bar of 0.40 and 1.71 for predicting no change", "least_change_taken_as_resolved": "0.8 eV"}}, "failed": {"a barrier's change between two metals on one substrate": "an error of 0.44 eV, against a bar of 0.40 and 0.38 for predicting no change", "work of separation": "an error in a change of 1.04 J/m², against a bar of 0.45 and 0.54 for predicting no change"}}, "known_limit": "Against measurements of liquid metals on crystals with a gap, this method's works of separation did worse than predicting no change. They are those of ideal, clean faces, and can be many times the measured ones, above all on diamond, SiC and nitrides.", "warnings": ["Only those faces of Rb₂S₅ that have small cells were tried, so it may have one of lower energy.", "Nothing tests how far the two crystals would react in time, or whether this interface could be grown. Other faces, endings or oxygen contents can give very different values."], "caution": "Some of these results are doubtful; see the notes after them.", "substrate": {"formula": "Rb2S5", "space_group": "P2_12_12_1", "lattice_lengths_A": [6.56, 6.819, 17.492], "face": "(001)", "cells_in_the_ending": 1, "outer_planes_before_relaxing": "S, RbS₂ at 0.7 Å, S at 1.2 Å, RbS at 3.1 Å", "on_the_relaxed_bare_face": "each element's outermost atom lies at a depth of 0.0 Å for S and 0.5 Å for Rb", "hse06_gap_eV": 2.76, "r2scan_rvv10_gap_without_spin_orbit_coupling_eV": 1.99, "spin_orbit_coupling_included": true, "bare_ionisation_energy_eV": 5.16, "bare_electron_affinity_eV": 2.4}, "film": {"formula": "LaPd3", "space_group": "Pm-3m", "lattice_lengths_A": [4.184, 4.184, 4.184], "face": "(100)", "cells_in_the_ending": 1, "outer_planes_before_relaxing": "LaPd, Pd₂ at 2.1 Å", "on_the_relaxed_bare_face": "each element's outermost atom lies at a depth of 0.0 Å for La and 0.4 Å for Pd", "note": "The lattice lengths are the unstrained crystal's, and the bare levels the strained film's.", "bare_work_function_eV": 3.11}, "fit": "5 cells of LaPd₃(100) on 2 of Rb₂S₅(001), with [02-1] along [110], in 89.5 Å² and 144 atoms; the film is strained by +3.1% and −0.8% in the plane and −0.9% along its normal", "values": {"electron_barrier_eV": 1.19, "hole_barrier_eV": 1.57, "work_of_separation_J_per_m2": 2.56, "shortest_distance_across_A": 2.29, "interface_dipole_eV": -0.49}, "standard_errors": {}, "definitions": {"electron_barrier_eV": "The substrate's conduction edge less the Fermi level.", "hole_barrier_eV": "The Fermi level less the substrate's valence edge.", "work_of_separation_J_per_m2": "The energy to part the interface into two relaxed slabs, with the film still strained.", "shortest_distance_across_A": "The shortest distance between an atom of the substrate and one of the film.", "interface_dipole_eV": "How far joining raises the film's levels against the substrate's, from where a common vacuum level puts them."}, "search": ["the learned potential PET-MAD, with D3's dispersion, relaxed 32 placings of 2 pairs of endings, and has a work of separation of 2.56 J/m² for this one", "Rb₂S₅ ends, before relaxing and in one cell of its face, in S, RbS₂ at 0.7 Å, S at 1.2 Å, RbS at 3.1 Å", "LaPd₃ ends, before relaxing and in one cell of its face, in LaPd, Pd₂ at 2.1 Å"], "other_endings": ["in the same DFT with LaPd₃ ending in Pd₂, LaPd at 2.1 Å, which ranks 0.77 J/m² behind: electron barrier 0.98 eV, hole barrier 1.78 eV, dipole +1.39 eV and work of separation 1.77 J/m², with a bare work function of 4.77 eV for LaPd₃ and Pd–S nearest across (its joined cell's furthest atom, of S, moved 1.90 Å; less sure, for a rearranged joined cell, a rearranged bare slab and the start of a reaction or of mixing)"], "bonding": "shortest distance across 2.29 Å (Pd–S, the film's atom first); contacts within 1.17 times their covalent radii and 0.7 Å of both atoms' shortest: Pd–S 5.6 per nm² at 2.29–2.35 Å, La–S 10.1 per nm² at 2.78–3.02 Å", "structure": {"cell_A": [[6.56, 6.819, 0.0], [-6.56, 6.819, 0.0], [0.0, 0.0, 51.2]], "symbols": "S Rb S S S S Rb Rb S S S S Rb S S Rb S S S S Rb Rb S S S S Rb S S Rb S S S S Rb Rb S S S S Rb S S Rb S S S S Rb Rb S S S S Rb S S Rb S S S S Rb Rb S S S S Rb S S Rb S S S S Rb Rb S S S S Rb S Pd Pd La Pd Pd Pd La Pd Pd Pd La Pd Pd Pd La Pd Pd Pd La Pd Pd Pd La Pd Pd Pd La Pd Pd Pd La Pd Pd Pd La Pd Pd Pd La Pd Pd Pd La Pd Pd Pd La Pd Pd Pd La Pd Pd Pd La Pd Pd Pd La Pd", "substrate_atoms": 84, "positions_from_the_learned_potential_A": [[-0.42, 9.48, 6.83], [2.84, 5.05, 7.38], [-3.61, 8.46, 7.4], [-1.64, 8.01, 7.63], [-0.42, 11.16, 8.1], [0.66, 4.0, 9.8], [-5.78, 7.39, 9.97], [-2.5, 9.66, 10.49], [3.9, 6.25, 10.69], [2.83, 5.95, 12.41], [1.69, 2.27, 12.86], [-0.28, 8.52, 12.96], [-0.5, 11.95, 13.09], [-3.64, 7.61, 13.66], [3.64, 4.2, 15.57], [0.5, 1.72, 16.14], [0.28, 5.11, 16.27], [4.87, 5.68, 16.36], [-2.83, 9.36, 16.81], [2.68, 2.86, 18.54], [2.5, 6.27, 18.73], [-0.78, 10.78, 19.24], [-0.6, 7.37, 19.43], [0.45, 0.87, 21.16], [1.59, 4.55, 21.61], [3.56, 5.11, 21.7], [-2.78, 8.51, 21.83], [0.36, 6.03, 22.4], [-0.36, 9.44, 24.31], [2.78, 5.1, 24.88], [-3.56, 8.52, 25.01], [-1.59, 7.96, 25.11], [-0.45, 11.1, 25.56], [0.63, 3.95, 27.29], [-5.66, 7.37, 27.23], [-2.6, 9.85, 28.05], [3.84, 6.48, 28.13], [2.99, 5.99, 29.95], [-5.09, 7.25, 32.49], [0.26, 10.27, 32.31], [-0.35, 12.75, 30.22], [-1.83, 6.27, 32.9], [-0.42, 2.66, 6.83], [-3.72, 5.05, 7.38], [2.95, 8.46, 7.4], [4.92, 8.01, 7.63], [-0.42, 4.34, 8.1], [0.66, 10.82, 9.8], [0.78, 7.39, 9.97], [-2.5, 2.84, 10.49], [-2.66, 6.25, 10.69], [-3.73, 5.95, 12.41], [1.69, 9.09, 12.86], [-0.28, 1.7, 12.96], [-0.5, 5.13, 13.09], [2.92, 7.61, 13.66], [-2.92, 4.2, 15.57], [0.5, 8.54, 16.14], [0.28, 11.93, 16.27], [-1.69, 5.68, 16.36], [3.73, 9.36, 16.81], [2.68, 9.68, 18.54], [-4.06, 6.27, 18.73], [-0.78, 3.96, 19.24], [5.96, 7.37, 19.43], [0.45, 7.69, 21.16], [1.59, 11.37, 21.61], [-3.0, 5.11, 21.7], [3.78, 8.51, 21.83], [0.36, 12.85, 22.4], [-0.36, 2.62, 24.31], [-3.78, 5.1, 24.88], [3.0, 8.52, 25.01], [4.97, 7.96, 25.11], [-0.45, 4.28, 25.56], [0.57, 10.81, 27.33], [0.78, 7.42, 27.47], [-2.61, 2.92, 27.93], [-2.65, 6.38, 28.19], [-3.57, 5.34, 29.74], [1.96, 7.62, 30.82], [-1.32, 2.44, 32.02], [-0.26, 5.21, 30.26], [3.29, 4.41, 32.95], [-0.84, 3.65, 44.37], [3.1, 9.11, 44.36], [-2.8, 4.34, 42.48], [-1.49, 1.61, 42.37], [-0.83, 3.66, 40.34], [3.1, 9.11, 40.34], [-2.79, 4.33, 38.29], [-1.46, 1.65, 38.36], [-0.9, 3.55, 36.17], [3.04, 9.17, 36.3], [-3.53, 4.16, 32.2], [4.68, 8.57, 34.23], [-3.46, 9.11, 44.37], [0.48, 0.93, 44.36], [1.14, 2.98, 42.48], [-4.11, 7.07, 42.37], [-3.46, 9.11, 40.34], [0.48, 0.93, 40.34], [1.13, 2.96, 38.25], [-4.14, 7.02, 38.33], [-3.51, 8.84, 36.26], [0.52, 0.9, 36.08], [0.91, 2.9, 33.79], [-3.83, 6.78, 34.38], [4.41, 6.38, 44.37], [1.79, 5.02, 44.36], [2.45, 7.07, 42.48], [3.76, 4.34, 42.37], [4.42, 6.38, 40.34], [1.79, 5.02, 40.34], [2.44, 7.08, 38.3], [3.76, 4.36, 38.13], [4.43, 6.78, 36.25], [1.43, 5.11, 36.33], [2.26, 7.02, 33.77], [3.69, 4.42, 35.29], [-4.77, 5.02, 44.37], [-0.84, 10.48, 44.36], [-0.17, 12.52, 42.48], [1.13, 9.79, 42.37], [-4.77, 5.02, 40.34], [-0.83, 10.48, 40.34], [-0.18, 12.53, 38.26], [1.16, 9.78, 38.39], [-4.73, 4.99, 36.25], [-0.59, 10.37, 36.32], [-0.36, 12.59, 34.06], [1.3, 9.77, 34.41], [0.48, 7.74, 44.37], [-2.15, 6.39, 44.36], [-1.49, 8.43, 42.48], [-0.18, 5.7, 42.37], [0.48, 7.75, 40.34], [-2.14, 6.38, 40.34], [-1.5, 8.42, 38.31], [-0.21, 5.71, 38.42], [0.48, 7.76, 36.21], [-2.12, 6.34, 36.34], [-1.64, 8.85, 33.87], [-0.27, 5.71, 34.46]], "relaxed_positions_A": [[-0.42, 9.48, 6.83], [2.84, 5.05, 7.38], [-3.61, 8.46, 7.4], [-1.64, 8.01, 7.63], [-0.42, 11.16, 8.1], [0.66, 4.0, 9.8], [-5.78, 7.39, 9.97], [-2.5, 9.66, 10.49], [3.9, 6.25, 10.69], [2.83, 5.95, 12.41], [1.69, 2.27, 12.86], [-0.28, 8.52, 12.96], [-0.5, 11.95, 13.09], [-3.64, 7.61, 13.66], [3.64, 4.2, 15.57], [0.5, 1.72, 16.14], [0.28, 5.11, 16.27], [4.87, 5.68, 16.36], [-2.83, 9.36, 16.81], [2.68, 2.86, 18.54], [2.5, 6.27, 18.73], [-0.78, 10.78, 19.24], [-0.6, 7.37, 19.43], [0.45, 0.87, 21.16], [1.59, 4.55, 21.61], [3.56, 5.11, 21.7], [-2.78, 8.51, 21.83], [0.36, 6.03, 22.4], [-0.36, 9.44, 24.31], [2.78, 5.1, 24.88], [-3.56, 8.52, 25.01], [-1.59, 7.96, 25.11], [-0.45, 11.1, 25.56], [0.67, 3.86, 27.23], [-5.59, 7.23, 27.28], [-2.5, 9.74, 28.09], [4.08, 6.37, 27.95], [3.13, 5.8, 29.69], [-4.4, 7.8, 32.55], [0.56, 10.63, 32.34], [-0.38, 13.2, 30.51], [-0.74, 6.69, 32.44], [-0.42, 2.66, 6.83], [-3.72, 5.05, 7.38], [2.95, 8.46, 7.4], [4.92, 8.01, 7.63], [-0.42, 4.34, 8.1], [0.66, 10.82, 9.8], [0.78, 7.39, 9.97], [-2.5, 2.84, 10.49], [-2.66, 6.25, 10.69], [-3.73, 5.95, 12.41], [1.69, 9.09, 12.86], [-0.28, 1.7, 12.96], [-0.5, 5.13, 13.09], [2.92, 7.61, 13.66], [-2.92, 4.2, 15.57], [0.5, 8.54, 16.14], [0.28, 11.93, 16.27], [-1.69, 5.68, 16.36], [3.73, 9.36, 16.81], [2.68, 9.68, 18.54], [-4.06, 6.27, 18.73], [-0.78, 3.96, 19.24], [5.96, 7.37, 19.43], [0.45, 7.69, 21.16], [1.59, 11.37, 21.61], [-3.0, 5.11, 21.7], [3.78, 8.51, 21.83], [0.36, 12.85, 22.4], [-0.36, 2.62, 24.31], [-3.78, 5.1, 24.88], [3.0, 8.52, 25.01], [4.97, 7.96, 25.11], [-0.45, 4.28, 25.56], [0.59, 10.77, 27.31], [0.84, 7.32, 27.45], [-2.69, 2.89, 28.04], [-2.54, 6.33, 28.35], [-3.7, 5.34, 29.8], [2.19, 7.49, 30.5], [-1.45, 2.67, 32.25], [-0.07, 4.86, 30.1], [3.36, 4.73, 32.95], [-1.04, 3.7, 44.42], [2.89, 9.16, 44.41], [-3.01, 4.39, 42.53], [-1.7, 1.66, 42.42], [-1.04, 3.71, 40.39], [2.9, 9.16, 40.39], [-3.0, 4.38, 38.36], [-1.67, 1.69, 38.43], [-1.13, 3.68, 36.27], [2.87, 9.2, 36.33], [-3.23, 4.98, 32.58], [4.7, 8.61, 34.37], [-3.67, 9.16, 44.42], [0.27, 0.98, 44.41], [0.93, 3.03, 42.53], [-4.32, 7.12, 42.42], [-3.66, 9.16, 40.39], [0.27, 0.98, 40.39], [0.95, 3.05, 38.34], [-4.35, 7.1, 38.32], [-3.63, 9.01, 36.35], [0.21, 1.13, 36.29], [0.87, 3.15, 33.98], [-4.32, 6.97, 34.73], [4.2, 6.43, 44.42], [1.58, 5.07, 44.41], [2.24, 7.12, 42.53], [3.55, 4.39, 42.42], [4.21, 6.43, 40.39], [1.58, 5.07, 40.39], [2.22, 7.15, 38.33], [3.57, 4.43, 38.15], [4.23, 6.83, 36.31], [1.24, 5.21, 36.37], [2.06, 7.28, 33.48], [3.48, 4.56, 35.29], [-4.98, 5.07, 44.42], [-1.04, 10.53, 44.41], [-0.38, 12.57, 42.53], [0.93, 9.84, 42.42], [-4.98, 5.07, 40.39], [-1.04, 10.53, 40.39], [-0.38, 12.57, 38.31], [0.93, 9.84, 38.41], [-4.93, 4.96, 36.32], [-0.85, 10.37, 36.31], [-0.45, 12.66, 34.22], [1.11, 9.83, 34.46], [0.27, 7.79, 44.42], [-2.36, 6.44, 44.41], [-1.69, 8.48, 42.53], [-0.39, 5.75, 42.42], [0.27, 7.8, 40.39], [-2.35, 6.43, 40.39], [-1.68, 8.45, 38.36], [-0.41, 5.76, 38.47], [0.27, 7.82, 36.18], [-2.31, 6.4, 36.39], [-1.83, 8.9, 33.73], [-0.56, 5.72, 34.51]], "largest_force_eV_per_A": 0.049}, "notes_on_the_results": {"warnings": ["The joined cell has rearranged, moving an atom of S in Rb₂S₅ by 3.4 Å and an atom of La in LaPd₃ by 1.8 Å, and another search could end elsewhere.", "The crystals have begun to react or mix, and the values include that. These atoms have lost at least half of their shortest bonds to their own crystal, and are bonded to the other: 5 S of Rb₂S₅ (from S to Pd), 2 S of Rb₂S₅ (from S to La) and 1 La of LaPd₃ (from Pd to S)."]}, "run_times": ["structure search with the learned potential PET-MAD and D3 (144 atoms): 299 s on 16 vCPUs (Intel Xeon).", "r²SCAN+rVV10 potentials and edges of a bulk crystal in our DFT code (28 atoms): 16 s on 16 vCPUs (AMD EPYC).", "HSE06 band edges of a bulk crystal in our DFT code (28 atoms): 35 s on 60 vCPUs (Intel Xeon).", "r²SCAN+rVV10 relaxation of a slab in our DFT code, 5 runs (60 to 144 atoms): 55 to 526 s each on 16 vCPUs (AMD EPYC).", "r²SCAN+rVV10 single point of a slab in our DFT code (144 atoms): 158 s on 60 vCPUs (AMD EPYC).", "r²SCAN+rVV10 single point of a slab in our DFT code, 4 runs (60 to 144 atoms): 30 to 386 s each on 16 vCPUs (AMD EPYC, Intel Xeon)."]}